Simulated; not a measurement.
{"formula": "GeNb4Te4", "space_group": "Pbam", "property": "Bader charges", "method": {"name": "r²SCAN+rVV10, with Bader's analysis of the density", "program": "our DFT code", "known_error": "In our tests on over 100 crystals, our DFT code's and VASP's mean charges of an element differed by 0.01 e in the median, and by about 0.3 e at most, in perchlorates, where our DFT code's match a calculation with all the electrons."}, "notes": ["A Bader charge is not an oxidation state: in a salt it's usually smaller, and in an alloy it also counts how the atoms share the space.", "Our own script averages the atoms' charges, and gives any maximum of the density on a bond between two like atoms of a non-metal or metalloid to those atoms.", "Electrons between the atoms, as in an electride, count as an atom's unless the density has a maximum there.", "The values leave out spin–orbit coupling."], "caution": "The crystal's structure or ground state is in some doubt; see the notes after the results.", "values": {"mean_charges_e": {"Ge": -1.09, "Nb": 0.99, "Te": -0.72}, "mean_basin_volumes_Å3": {"Ge": 15.8, "Nb": 15.6, "Te": 40.2}}, "structure": {"cell": {"a": 10.658, "b": 18.436, "c": 4.879}, "sites": [["Ge", "4e", 0, 0, 0.25], ["Nb", "4g", 0.0636, 0.1224, 0], ["Nb", "4g", 0.2133, 0.9647, 0], ["Nb", "4h", 0.1058, 0.888, 0.5], ["Nb", "4h", 0.1948, 0.0619, 0.5], ["Te", "4g", 0.1768, 0.8126, 0], ["Te", "4g", 0.1705, 0.6037, 0], ["Te", "4h", 0.1031, 0.2069, 0.5], ["Te", "4h", 0.143, 0.4386, 0.5]], "relaxed_in": "r²SCAN+rVV10", "starting_structure": "a guess, made by putting other elements into another crystal's structure, and relaxing or resizing it with learned potentials"}, "ground_state": {"method": "r²SCAN+rVV10", "program": "our DFT code", "energy_above_hull_meV_per_atom": 0, "magnetic_order": "none"}, "notes_on_the_results": {"notes": ["The remaining notes are on the crystal's structure and ground state.", "The ground state's bands, in r²SCAN+rVV10, touch or overlap only slightly, and that functional can close a real gap."]}, "run_times": {"this_property": ["Our DFT code, r²SCAN+rVV10 single point with Bader charges (36 atoms, 96 k-points): 2.3 min on 16 vCPUs (Intel Xeon)."]}}